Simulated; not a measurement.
{"property": "nucleation of a metal on a surface: a small cluster, flat against heaped", "metal": "Bi", "atoms": 4, "substrate": "hydroxylated monoclinic HfO₂(-111), with 2.3 terminal OH and 2.3 bridging OH per nm²", "series": ["Bi clusters on hydroxylated monoclinic HfO₂(-111), with 2.3 terminal OH and 2.3 bridging OH per nm², by the number of atoms", "Clusters of 4 atoms on hydroxylated monoclinic HfO₂(-111), with 2.3 terminal OH and 2.3 bridging OH per nm², by the metal", "Clusters of 4 Bi atoms, by the substrate"], "slab": "The slab was cut from the bulk crystal, with 3 trilayers, of which the lowest is held. Water was split on it, at places that were sought with the learned potential PET-MAD and ranked in r²SCAN+rVV10. Its back has the same ending, which is held too. Its cell has 126 atoms. A terminal OH can lean over to bridge two Hf at almost no change of energy, so an adsorbate can move it. On the like face of ZrO₂ every OH is bridging.", "method": "Plane-wave PAW DFT, with a dipole correction, a 2×2 k-mesh and 0.03 eV of Gaussian smearing, from which the energies are extrapolated to none. r²SCAN+rVV10 (cutoff 570 eV) chose the structures. PBEsol (510 eV) and rev-vdW-DF2 (510 eV) relaxed those again wherever they give a value, with no wider search. All are on r²SCAN+rVV10's lattice. HSE06+D3(BJ) (510 eV) gives single points on r²SCAN+rVV10's structures. In the DFT code each final energy had a search for lower electronic states with collinear spins, which doesn't try every magnetic order. There is no spin–orbit, zero-point or thermal term, and no vibrations were calculated. The free atom is in each method's lowest state, which needn't be the real atom's.", "search": "The learned potentials PET-MAD-S v1.6.0 and PET-OMat-S v1.0.0 (with D3) and a third one relaxed 450 random, grown and altered starts, and any that split or came within 4.3 Å of its periodic image was dropped. r²SCAN+rVV10 at 450 eV on a 1×1 k-mesh shifted off Γ began to relax 19 of their low structures, and went on with 7, of which 3 had the full settings. A potential also chose some of the relaxations' steps, but every structure here ends on DFT's own forces (at most 0.06 eV/Å, or 0.08 in the other relaxed methods).", "definitions": "A cluster is heaped if an atom sits on top of others, or stands over 1.2 Å above one and clearly further from the slab, so an upright one counts. Any other is called flat, and can be tilted, puckered or even three-dimensional. Either may be a saddle. One under which a bond of the slab has parted counts apart, as reacted. Reactions, alloying and defects weren't searched for. But for their difference, the energies are of the lower of flat and heaped, and a positive binding is a gain.", "known_errors": "This method missed our own marks against measurements. In r²SCAN+rVV10, dimers' binding on metals had a median error of 47% (0.09 eV; always guessing the measured median gives 34%), too strong in 6 of 14, with the right sign in 10 of 11 changes over 0.1 eV. Lone atoms' binding, nearly all on metals, had a median error of 26% (0.53 eV; always guessing the measured median gives 15%), too strong in 21 of 26, with the right sign in 48 of 62 changes over 0.1 eV. Whether the flat cluster of six is the lower gave the observed wetting in 50 of 59 pairs, and wrongly said 'wets' in 9 and 'does not wet' in 0, while guessing that metals alone are wetted gets 50. No nitride, silica or passivated face was among these. A search of twice the effort from another seed, on 25 random pairs of this sort, ended over 0.1 eV lower for 8 of 129 structures and as much higher for 1 (by at most 1.2 eV, or 11% of that one's binding against free atoms). It found 6 forms that the first hadn't, and missed 3. With a denser mesh (and a metal one layer thicker) or a wider sheet, the binding per atom of 12 clusters of four against free atoms moved by at most 0.09 eV (2%). Heaped less flat moved by at most 0.11 eV (10% of its mean size), but for one case whose new search missed the lowest heap, by 2.0 eV.", "note": "Its flat form's atoms differ in height by 1.2 Å, so that form isn't a level layer.", "energies_eV": {"heaped less flat, for the whole cluster (positive if flat is lower)": {"r²SCAN+rVV10": -1.0, "PBEsol": -0.99, "rev-vdW-DF2": -0.95, "HSE06+D3(BJ)": -0.93}, "binding per atom, against lone adatoms": {"r²SCAN+rVV10": 1.53, "PBEsol": 1.79, "rev-vdW-DF2": 1.63, "HSE06+D3(BJ)": 1.51}, "binding of the last atom, against a lone adatom": {"r²SCAN+rVV10": 2.5, "PBEsol": 2.89, "rev-vdW-DF2": 2.65}, "binding per atom, against free atoms": {"r²SCAN+rVV10": 2.2, "PBEsol": 2.51, "rev-vdW-DF2": 2.43, "HSE06+D3(BJ)": 2.4}, "binding against two clusters, of 2 and 2 atoms": {"r²SCAN+rVV10": 2.08, "PBEsol": 2.36, "rev-vdW-DF2": 2.12, "HSE06+D3(BJ)": 2.0}}, "agreement_on_the_sign": {"heaped less flat, for the whole cluster (positive if flat is lower)": "all 4 methods agree", "binding per atom, against lone adatoms": "all 4 methods agree"}, "structures_in_r²SCAN+rVV10": {"surface_cell_ang": [[11.87, 0.0], [-4.94, 11.03]], "flat": {"shape": "three-dimensional", "raised_atoms": 0, "distances_between_neighbours_ang": [2.91, 2.92, 2.94, 2.95, 3.37], "each_atom's_nearest_in_the_slab_ang": ["O 2.42", "H 3.33", "H 3.07, Hf 3.28, O 3.39, H 3.46, O 3.48, O 3.52", "H 2.76, O 3.07"], "heights_over_the_clean_slab's_highest_atom_but_H_ang": [2.01, 2.57, 1.62, 1.41], "largest_move_of_a_slab_atom_but_H_ang": 0.17, "bader_charge_e": 0.22, "atoms'_Hirshfeld_moments_muB": [0.0, 0.0, 0.0, 0.0], "moment_of_the_cell_muB": 0.0, "highest_filled_and_lowest_empty_level_on_the_mesh_from_the_vacuum_eV": [-4.74, -3.64], "binding_within_the_cluster_lifted_off_and_frozen_eV": 5.99, "binding_of_that_frozen_cluster_to_the_slab_eV": 1.83, "distance_to_its_periodic_image_ang": 8.7, "atoms_from_its_middle_ang": ["Bi 1.68 -0.40 0.11", "Bi -1.54 0.41 0.67", "Bi -0.63 -2.20 -0.29", "Bi 0.49 2.18 -0.49"], "nearest_slab_atoms_ang": ["O 3.13 -0.59 -1.81", "H -2.00 3.06 -1.30", "H 4.04 -0.66 -1.50", "H 2.31 -2.29 -2.12", "H -2.52 -4.37 -1.34", "O -0.29 3.35 -3.22", "Hf 0.00 -2.12 -3.50", "O 1.77 -2.98 -2.55"]}, "heaped": {"shape": "three-dimensional", "raised_atoms": 2, "distances_between_neighbours_ang": [2.95, 2.97, 2.98, 3.0, 3.0, 3.02], "each_atom's_nearest_in_the_slab_ang": ["O 3.27", "O 4.67", "O 2.98, H 3.43", "O 4.45"], "heights_over_the_clean_slab's_highest_atom_but_H_ang": [1.37, 3.72, 1.5, 3.25], "largest_move_of_a_slab_atom_but_H_ang": 2.21, "bader_charge_e": 0.12, "atoms'_Hirshfeld_moments_muB": [0.0, 0.0, 0.0, 0.0], "moment_of_the_cell_muB": 0.0, "highest_filled_and_lowest_empty_level_on_the_mesh_from_the_vacuum_eV": [-5.1, -2.42], "binding_within_the_cluster_lifted_off_and_frozen_eV": 7.82, "binding_of_that_frozen_cluster_to_the_slab_eV": 1.0, "distance_to_its_periodic_image_ang": 9.0, "atoms_from_its_middle_ang": ["Bi -1.37 0.51 -1.09", "Bi 0.23 1.30 1.26", "Bi 1.56 -0.22 -0.96", "Bi -0.43 -1.59 0.79"], "nearest_slab_atoms_ang": ["O 3.40 -2.04 -2.46", "O -3.64 -0.80 -3.05", "O -0.96 3.37 -2.76", "H 4.24 -2.11 -1.98", "O 2.53 0.39 -4.20"]}}, "states_in_HSE06+D3(BJ)": {"flat": {"moment_of_the_cell_muB": 0.0, "highest_filled_and_lowest_empty_level_on_the_mesh_from_the_vacuum_eV": [-4.89, -3.46]}, "heaped": {"moment_of_the_cell_muB": 0.0, "highest_filled_and_lowest_empty_level_on_the_mesh_from_the_vacuum_eV": [-5.29, -2.19]}, "clean slab": {"band_edges_from_the_vacuum_on_a_2x2_mesh_through_Gamma_eV": [-7.74, -1.76]}, "D3's_part_of_heaped_less_flat_which_can_jump_with_coordination_eV": 0.33}, "lone_adatom": {"binding_against_the_free_atom_eV": {"r²SCAN+rVV10": 0.67, "PBEsol": 0.73, "rev-vdW-DF2": 0.81, "HSE06+D3(BJ)": 0.9}, "in_r²SCAN+rVV10": {"each_atom's_nearest_in_the_slab_ang": ["O 2.27"], "heights_over_the_clean_slab's_highest_atom_but_H_ang": [1.2], "largest_move_of_a_slab_atom_but_H_ang": 0.41, "bader_charge_e": 0.11, "atoms'_Hirshfeld_moments_muB": [0.9], "moment_of_the_cell_muB": 1.0, "highest_filled_and_lowest_empty_level_on_the_mesh_from_the_vacuum_eV": [-4.52, -3.11]}}, "free_atom's_unpaired_electrons": {"r²SCAN+rVV10": 3.0, "PBEsol": 3.0, "rev-vdW-DF2": 3.0, "HSE06+D3(BJ)": 3.0}, "clean_slab_in_r²SCAN+rVV10": {"band_edges_from_the_vacuum_on_a_2x2_mesh_through_Gamma_eV": [-7.01, -2.15]}, "other_runs": "Those of the lone adatom, the clean slab and the other references are in this pair's record of two atoms, and each smaller cluster's in its own.", "run_times": ["relaxations with a learned potential, and not DFT, 5 runs (130 atoms): 1 to 21 s each on one shared H100.", "search for a cluster's structures on the learned potential PET-MAD-S v1.6.0 (130 atoms): 1,272 s on 8 vCPUs (AMD EPYC).", "search for a cluster's structures on the learned potential PET-OMat-S v1.0.0 (130 atoms): 669 s on 8 vCPUs (AMD EPYC).", "r²SCAN+rVV10 points of a first look at a cluster, in the DFT code, 8 runs (130 atoms): 13 to 21 s each on one H100.", "r²SCAN+rVV10 points of a first look at a cluster (first steps chosen on PET-OMat-S v1.0.0, corrected to them), in the DFT code, 8 runs (130 atoms): 21 to 35 s each on one H100.", "r²SCAN+rVV10 points of a first look at a cluster (first steps chosen on PET-MAD-S v1.6.0, corrected to them), in the DFT code, 3 runs (130 atoms): 24 to 38 s each on one H100.", "r²SCAN+rVV10 points that relax a cluster (first steps chosen on PET-MAD-S v1.6.0, corrected to them), in the DFT code, 3 runs (130 atoms): 21 to 47 s each on one H100.", "r²SCAN+rVV10 points that relax a cluster (first steps chosen on PET-OMat-S v1.0.0, corrected to them), in the DFT code, 2 runs (130 atoms): 19 to 26 s each on one H100.", "r²SCAN+rVV10 points that relax a cluster, in the DFT code, 2 runs (130 atoms): 12 to 16 s each on one H100.", "r²SCAN+rVV10 points that relax a cluster, with the search for lower states (first steps chosen on PET-MAD-S v1.6.0, corrected to them), in the DFT code, 2 runs (130 atoms): 48 to 61 s each on one H100.", "r²SCAN+rVV10 points that relax a cluster, with the search for lower states, in the DFT code (130 atoms): 49 s on one H100.", "PBEsol points that relax a cluster, with the search for lower states (first steps chosen on PET-MAD-S v1.6.0, corrected to them), in the DFT code, 2 runs (130 atoms): 34 to 57 s each on one H100.", "rev-vdW-DF2 points that relax a cluster, with the search for lower states (first steps chosen on PET-MAD-S v1.6.0, corrected to them), in the DFT code, 2 runs (130 atoms): 30 to 41 s each on one H100.", "HSE06+D3(BJ) single point of a cluster on its slab, with the search for lower states, in the DFT code, 2 runs (130 atoms): 105 to 121 s each on one H100.", "r²SCAN+rVV10 single points of a cluster lifted off its slab, with the search for lower states, in the DFT code, 2 runs (4 atoms): 10 to 15 s each on one H100."]}